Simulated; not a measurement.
{"formula": "Fr4RhO5", "space_group": "I4", "property": "effective masses", "method": {"name": "r²SCAN without spin–orbit coupling or phonons, as the bare bands' conductivity masses, averaged over each edge's carriers at 300 K", "program": "The DFT code and BoltzTraP2 26.3.1"}, "notes": ["A carrier's mass is the harmonic mean over directions.", "The distance to the next band is the least at one k-point, among the states within 0.1 eV of the edge.", "Spin–orbit coupling on its heavy atoms can change the masses markedly.", "The moments are held in their order, which a real crystal may have lost at 300 K. Another order, even of nearly the same energy, can halve or double a heavy mass.", "Values are capped at 50 mₑ. A heavier mass is only rough, and the interpolation's noise can make it far too light.", "The remaining notes are on the crystal's structure and ground state.", "Nearly all the compounds of Fr from which the hull is built are copies of like elements' compounds, so a missing competing phase is likelier than usual.", "The magnetic orders were compared without spin–orbit coupling, which is strong on Rh, and can change which is lowest.", "r²SCAN can choose the wrong magnetic order, or give one to a crystal that really has none."], "caution": "Some of these results are doubtful; see the notes after them.", "values": {"electron_mass_mₑ": 16, "electron_masses_by_direction_mₑ": {"in the ab plane": 11, "along c": "over 50"}, "electron_density_of_states_mass_mₑ": 12, "effective_density_of_conduction_states_at_300_K_per_cm3": 1.1e+21, "distance_to_the_next_conduction_band_of_its_spin_eV": 0.07, "hole_mass_mₑ": 23, "hole_masses_by_direction_mₑ": {"in the ab plane": 19, "along c": 43}, "hole_density_of_states_mass_mₑ": 22, "effective_density_of_valence_states_at_300_K_per_cm3": 2.6e+21, "distance_to_the_next_valence_band_of_its_spin_eV": 0.0}, "structure": {"cell": {"a": 9.033, "c": 6.003}, "sites": [["Fr", "8c", 0.1073, 0.2989, 0], ["Rh", "2a", 0, 0, 0.4512], ["O", "2a", 0, 0, 0.1456], ["O", "8c", 0.068, 0.198, 0.5014]], "relaxed_in": "r²SCAN", "starting_structure": "a guess, made by putting other elements into another crystal's structure, with its cell estimated from like compounds, by learned potentials and a fit to DFT's volumes"}, "ground_state": {"method": "r²SCAN", "program": "dft", "energy_above_hull_meV_per_atom": 14, "magnetic_order": "antiferromagnetic"}, "notes_on_the_results": {"notes": ["Electrons: 10.7 mₑ in the ab plane and 290 along c, with a harmonic mean of 15.8. Their density-of-states mass, with all bands and valleys, is 12.5 mₑ. At the edge's own wavevector, the next band of its spin lies 0.22 eV higher. Among the states within 0.1 eV of the edge, that vertical distance falls to about 0.07 eV.", "The gap of these bands, 1.14 eV, is well under HSE06's, 2.09, so their edges may be other states than the real ones, or have other shapes.", "The magnetic cell is twice as large as the crystal's primitive cell. That folds the bands, so the next band can be the same one, brought from another wavevector.", "The remaining notes are on the crystal's structure and ground state.", "Without a U, the gap in r²SCAN of a compound with moments on an open d shell can be several times too narrow."], "on_the_method": {"known_error": "We have no test on magnets or on bands as narrow as its electrons' and holes', whose masses depend strongly on the functional, and whose real carriers often hop as small polarons."}}, "run_times": {"this_property": ["r²SCAN single point with band energies, 5 runs (20 atoms, 80 k-points, spin-polarised): from 59 s (bands at 10 k-points) to 13 min (bands at 320 k-points) on 16 vCPUs, summing to 33 min.", "BoltzTraP2, band interpolation and Boltzmann transport (20 atoms, 18 bands, 153 irreducible k-points): 6 s on 4 vCPUs (Intel Xeon).", "Together these used 8.9 vCPU-hours."]}}